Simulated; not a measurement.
{"formula": "Ca3GdSb3", "space_group": "Cc", "property": "effective masses", "method": {"name": "r²SCAN+rVV10 without spin–orbit coupling or phonons, as the bare bands' conductivity masses, averaged over each edge's carriers at 300 K", "program": "The DFT code and BoltzTraP2 26.3.1", "known_error": "We have no test on magnets, whose masses depend strongly on the functional."}, "notes": ["A carrier's mass is the harmonic mean over directions.", "The distance to the next band is the least at one k-point, among the states within 0.1 eV of the edge.", "Spin–orbit coupling on its heavy atoms can change the masses markedly.", "The moments are held in their order, which a real crystal may have lost at 300 K. Another order, even of nearly the same energy, can halve or double a heavy mass.", "Coordinates of k are in the reciprocal axes of the conventional cell.", "The remaining notes are on the crystal's structure and ground state.", "Without spin–orbit coupling, a narrow gap in r²SCAN+rVV10 of a compound of Sb, Te, Hg or Tl can be too wide as well as too narrow.", "With spin–orbit coupling a gap in r²SCAN+rVV10 is usually too narrow, so it needn't be nearer the real one than the gap without.", "r²SCAN+rVV10 can choose the wrong magnetic order, or give one to a crystal that really has none."], "structure": {"cell": {"a": 9.401, "b": 13.217, "c": 8.162, "beta": 125.14}, "sites": [["Ca", "4a", 0, 0.0007, 0], ["Ca", "4a", 0.101, 0.2483, 0.2127], ["Ca", "4a", 0.3149, 0.1791, 0.8486], ["Gd", "4a", 0.0691, 0.4267, 0.854], ["Sb", "4a", 0.2431, 0.3794, 0.6043], ["Sb", "4a", 0.3162, 0.0608, 0.4823], ["Sb", "4a", 0.4287, 0.3106, 0.2246]], "relaxed_in": "r²SCAN+rVV10", "starting_structure": "a guess, made by putting other elements into another crystal's structure, and relaxing or resizing it with learned potentials"}, "values": {"electron_mass_mₑ": 1.1, "electron_masses_by_direction_mₑ": {"along b": 0.89, "at 8° from a": 0.97, "at 8° from the normal to the ab plane": 1.7}, "electron_density_of_states_mass_mₑ": 1.8, "effective_density_of_conduction_states_at_300_K_per_cm3": 6e+19, "conduction_bottom_at": "near k = (0.25, 0.5, 0.37)", "distance_to_the_next_conduction_band_of_its_spin_eV": 0.02, "hole_mass_mₑ": 0.31, "hole_masses_by_direction_mₑ": {"along b": 0.26, "at 2° from [10−1]": 0.35, "at 8° from [101]": 0.36}, "hole_density_of_states_mass_mₑ": 0.34, "effective_density_of_valence_states_at_300_K_per_cm3": 5e+18, "valence_top_at": "Γ", "distance_to_the_next_valence_band_of_its_spin_eV": 0.01}, "ground_state": {"method": "r²SCAN+rVV10", "program": "dft", "energy_above_hull_meV_per_atom": 0, "magnetic_order": "antiferromagnetic"}, "run_times": {"this_property": ["r²SCAN+rVV10 single point with band energies, 7 runs (14 atoms, 96 k-points, spin-polarised): from 39 s (bands at 1 k-point) to 4.5 min (bands at 320 k-points) on 16 vCPUs, summing to 14 min.", "BoltzTraP2, band interpolation and Boltzmann transport (14 atoms, 12 bands, 645 irreducible k-points): 34 s on 4 vCPUs (AMD EPYC).", "Together these used 3.7 vCPU-hours."]}}